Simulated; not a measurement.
{"series": "Adsorption of Hf(NEtMe)4 on α-Al₂O₃(0001)", "what_changes": "how the surface is ended", "about": "These values are gathered from the members' own records, and the series may have further members that aren't given here. A pair of members is compared in the methods that have both. The methods disagree on it if two put it in opposite orders, each by more than any stated margin, and it's otherwise too close to tell if one is within that margin. Signs are counted likewise. A percentage is null where the mean size is within the margin. Agreement between methods doesn't show that they're right.", "quantities": [{"quantity": "adsorption energy, in eV", "methods_and_checks": ["Plane-wave PAW DFT, with one adsorbate in a periodic slab's cell. A learned potential proposed the poses, r²SCAN+rVV10 relaxed the best, and the other functionals took its lowest structure, which they relaxed again on metals and left as it was elsewhere, so another form may be lower in them. Each value is for the lowest structure found in which the adsorbate stays whole, counted from the clean slab and the free adsorbate, and is negative for binding. A member that reacted in every start, or in effect in its lowest structure, is missing. Reactions weren't searched for and no barrier was calculated, so a member with no remark on a lower product may be only metastable too. Members can also differ in their cell, as each one's coverage shows, and unlike surfaces in their slab's thickness and in how fully they're ended."], "members": [{"member": "bare α-Al₂O₃(0001)", "note": "0.7 per nm²; N bonded to the surface's Al at 1.89 Å; its class is unchecked against measurements", "r²SCAN+rVV10": -6.03, "rev-vdW-DF2": -5.4, "RPBE-D3": -5.45, "HSE06-D3": -6.43, "ωB97M-V": -6.41}, {"member": "fluorinated α-Al₂O₃(0001), with 15.3 bridging F per nm²", "note": "0.7 per nm²; no bond to the surface; its class is unchecked against measurements. ", "r²SCAN+rVV10": -0.73, "rev-vdW-DF2": -0.64, "RPBE-D3": -0.77, "HSE06-D3": -0.94, "ωB97M-V": -0.8}, {"member": "hydroxylated α-Al₂O₃(0001), with 15.3 bridging OH per nm²", "note": "0.7 per nm²; Hf bonded to the surface's O at 2.48 Å, hydrogen-bonded; its class is unchecked against measurements", "r²SCAN+rVV10": -1.3, "rev-vdW-DF2": -1.06, "RPBE-D3": -1.36, "HSE06-D3": -1.44, "ωB97M-V": -1.35}], "agreement": {"margin": 0.05, "all methods": {"on_each_member's_sign": {"agree": 3, "disagree": 0}, "on_each_pair's_order": {"agree": 3, "disagree": 0}}, "rev-vdW-DF2 against r²SCAN+rVV10": {"on_each_member's_sign": {"agree": 3, "disagree": 0}, "on_each_pair's_order": {"agree": 3, "disagree": 0}, "mean_difference": 0.32, "mean_absolute_difference_as_percent_of_the_mean_size": 11.9, "mean_absolute_difference_in_changes_between_members_as_percent_of_their_mean_size": 10.2}, "RPBE-D3 against r²SCAN+rVV10": {"on_each_member's_sign": {"agree": 3, "disagree": 0}, "on_each_pair's_order": {"agree": 3, "disagree": 0}, "mean_difference": 0.16, "mean_absolute_difference_as_percent_of_the_mean_size": 8.4, "mean_absolute_difference_in_changes_between_members_as_percent_of_their_mean_size": 12.1}, "HSE06-D3 against r²SCAN+rVV10": {"on_each_member's_sign": {"agree": 3, "disagree": 0}, "on_each_pair's_order": {"agree": 3, "disagree": 0}, "mean_difference": -0.25, "mean_absolute_difference_as_percent_of_the_mean_size": 9.3, "mean_absolute_difference_in_changes_between_members_as_percent_of_their_mean_size": 4.9}, "ωB97M-V against r²SCAN+rVV10": {"on_each_member's_sign": {"agree": 3, "disagree": 0}, "on_each_pair's_order": {"agree": 3, "disagree": 0}, "mean_difference": -0.167, "mean_absolute_difference_as_percent_of_the_mean_size": 6.2, "mean_absolute_difference_in_changes_between_members_as_percent_of_their_mean_size": 6.2}}}]}